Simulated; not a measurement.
{"formula": "Fr2NaGdI6", "space_group": "Fm-3m", "property": "band gap", "method": {"name": "HSE06, without phonons or spin–orbit coupling, but for the values that name the coupling", "program": "dft", "known_error": "In our tests on 150 semiconductors to which it gave 1 to 4 eV, HSE06 missed the measured gap by 0.3 eV on average, and was up to about 1 eV too narrow in ionic ones."}, "notes": ["That is with the moments along c, and is only an estimate, since a magnet's band edges may be other states in the two methods.", "The remaining notes are on the crystal's structure and ground state.", "Nearly all the compounds of Fr from which the hull is built are copies of like elements' compounds, so a missing competing phase is likelier than usual.", "r²SCAN+rVV10 can choose the wrong magnetic order, or give one to a crystal that really has none."], "caution": "The crystal's structure or ground state is in some doubt; see the notes after the results.", "values": {"band_gap_eV": 3.96, "gap_type": "direct", "valence_top_at": "Γ", "conduction_bottom_at": "Γ", "least_direct_gap_eV": 3.96, "band_gap_with_spin_orbit_eV": 3.61}, "structure": {"cell": {"a": 12.179}, "sites": [["Fr", "8c", 0.25, 0.25, 0.25], ["Na", "4a", 0, 0, 0], ["Gd", "4b", 0.5, 0.5, 0.5], ["I", "24e", 0.252, 0, 0]], "relaxed_in": "r²SCAN+rVV10", "starting_structure": "a guess, made by putting other elements into another crystal's structure, with its cell estimated from like compounds, by learned potentials and a fit to DFT's volumes"}, "ground_state": {"method": "r²SCAN+rVV10", "program": "dft", "energy_above_hull_meV_per_atom": 2, "band_gap_eV": 2.65, "band_gap_with_spin_orbit_eV": 2.3, "magnetic_order": "ferromagnetic", "kind_of_order_is_decided_in_this_method": false}, "notes_on_the_results": {"notes": ["Both edges belong to the majority spin.", "The gap with spin–orbit coupling is HSE06's, less the 0.35 eV that the coupling takes from the gap in r²SCAN+rVV10 on this structure.", "The remaining notes are on the crystal's structure and ground state.", "The magnetic order is undecided, since the lowest states are too close to rank with confidence. The spins lie 8.6 Å or more apart and hardly couple, so they would be paramagnetic at all but the lowest temperatures."]}, "run_times": {"this_property": ["HSE06 single point with band energies (10 atoms, 16 k-points, bands at 2 k-points, spin-polarised): 19 s on 32 vCPUs (Intel Xeon)."]}}